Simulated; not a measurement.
{"material": "Imm2 Cu₂SnTe₃(010) on Pnma Ca₂Ge(011)", "family": "metals on semiconductors and insulators", "design": {"substrate": "Ca2Ge", "film": "Cu2SnTe3", "fit": 1}, "method": "One abrupt interface between two stoichiometric slabs in vacuum, at 0 K, with the film strained to the substrate. Indices are on the axes of each space group's standard setting. Each crystal was relaxed beforehand in r²SCAN+rVV10 in VASP. The learned potential PET-MAD ranked its faces and endings, and with D3 chose the arrangement, and but for magnetic metals and some other magnets set the film's thinning and inner displacements and each slab's far face, which DFT holds as they are. r²SCAN+rVV10 in our DFT code (PAW, 480 eV, dipole correction) relaxed up to 6 Å on each side of the interface, and the same atoms of each slab alone, for up to three pairs of endings. The values are those of the pair with the highest work of separation less the cost of its two cuts, which is the potential's less what the bare slabs gain in DFT. Band edges are those of the unstrained bulk crystals in HSE06, plus any spin–orbit shift from r²SCAN in VASP, lined up by the atoms' potentials in each slab's middle, and followed to the interface along any field there.", "check_against_measurements": {"summary": "The barriers were compared with published measurements on 249 pairs, whatever face was measured and with a pair's two barriers related by its measured gap, and were 0.45 eV off for electrons and 0.53 for holes (root mean square), with the largest misses on wide gaps. Their differences between two substrates under one metal beat predicting none, though for electrons only narrowly without the gaps of over 5 eV, but those between two metals on one substrate didn't: they were 0.44 eV off against 0.38, though 70% of those measured at 0.2 eV or more had the right sign. The works were compared with those of 62 pairs, mostly from liquid drops on ceramics or glass and then raised by 28% (the median by which the solid metals' calculated surface energies exceed their liquids' measured surface tensions), and were 0.76 J/m² too high on average, most of all on nitrides, SiC and diamond, and their differences were worse than predicting none (1.04 against 0.54 J/m²). The dipole is unchecked. Where two metals' barriers were calculated to differ by 0.65 eV or more, the measured difference was typically a third of that, so a ranking of metals is the calculation's, and may not hold in real contacts. The 25 electron barriers that were calculated at 0.6 eV or less, with 1.5 eV or more for holes, were 0.5 eV too low on average. About a fifth of the library was added after this comparison: most of its magnets, ordered alloys and semimetals, every crystal of over 24 atoms, and those with Pr, Nd or a noble gas. Eleven electron barriers with those metals, seven of them Cr's, were then 0.77 eV off, or 0.43 without Cr on BN, which was 2.2 eV too low. Three more were stopped unfinished.", "properties": {"electron barrier": {"bar": "missed, with an error in a change of substrate of 0.63 eV, against a bar of 0.40 and 1.31 for predicting no change", "least_change_taken_as_resolved": "0.65 eV"}, "hole barrier": {"bar": "missed, with an error in a change of substrate of 0.80 eV, against a bar of 0.40 and 1.71 for predicting no change", "least_change_taken_as_resolved": "0.8 eV"}}, "failed": {"a barrier's change between two metals on one substrate": "an error of 0.44 eV, against a bar of 0.40 and 0.38 for predicting no change", "work of separation": "an error in a change of 1.04 J/m², against a bar of 0.45 and 0.54 for predicting no change"}}, "known_limit": "Against measurements of liquid metals on crystals with a gap, this method's works of separation did worse than predicting no change. They are those of ideal, clean faces, and can be many times the measured ones, above all on diamond, SiC and nitrides.", "warnings": ["Nothing tests how far the two crystals would react in time, or whether this interface could be grown. Other faces, endings or oxygen contents can give very different values."], "caution": "Some of these results are doubtful; see the notes after them.", "substrate": {"formula": "Ca2Ge", "space_group": "Pnma", "lattice_lengths_A": [7.615, 4.823, 8.999], "face": "(011)", "cells_in_the_ending": 1, "outer_planes_before_relaxing": "Ca₂, Ca₂Ge₂ at 1.1 Å, Ca₂Ge₂ at 2.5 Å", "on_the_relaxed_bare_face": "each element's outermost atom lies at a depth of 0.0 Å for Ca and 0.9 Å for Ge", "hse06_gap_eV": 0.69, "r2scan_rvv10_gap_without_spin_orbit_coupling_eV": 0.56, "spin_orbit_coupling_included": true, "bare_ionisation_energy_eV": 2.48, "bare_electron_affinity_eV": 1.78}, "film": {"formula": "Cu2SnTe3", "space_group": "Imm2", "lattice_lengths_A": [4.349, 12.919, 6.039], "face": "(010)", "cells_in_the_ending": 1, "outer_planes_before_relaxing": "CuTe, SnTe at 2.3 Å", "on_the_relaxed_bare_face": "each element's outermost atom lies at a depth of 0.0 Å for Te, 0.8 Å for Cu and 2.4 Å for Sn", "note": "The lattice lengths are the unstrained crystal's, and the bare levels the strained film's.", "bare_work_function_eV": 4.44}, "fit": "3 cells of Cu₂SnTe₃(010) on 1 of Ca₂Ge(011), with [10-1] along [100], in 77.8 Å² and 108 atoms; the film is strained by +2.5% and −3.7% in the plane and +0.4% along its normal", "values": {"electron_barrier_eV": 0.69, "hole_barrier_eV": 0.0, "work_of_separation_J_per_m2": 1.52, "shortest_distance_across_A": 2.39, "interface_dipole_eV": 1.96}, "standard_errors": {"electron_barrier_eV": 0.2, "hole_barrier_eV": 0.2, "interface_dipole_eV": 0.2}, "definitions": {"electron_barrier_eV": "The substrate's conduction edge less the Fermi level.", "hole_barrier_eV": "The Fermi level less the substrate's valence edge.", "work_of_separation_J_per_m2": "The energy to part the interface into two relaxed slabs, with the film still strained.", "shortest_distance_across_A": "The shortest distance between an atom of the substrate and one of the film.", "interface_dipole_eV": "How far joining raises the film's levels against the substrate's, from where a common vacuum level puts them.", "standard_errors": "Rough allowances for tied endings, a field in a slab, charge in r²SCAN's bands or a semimetal's gap on the k-mesh. They aren't statistical, and leave out the method's own error."}, "search": ["the learned potential PET-MAD, with D3's dispersion, relaxed 32 placings, and has a work of separation of 1.63 J/m² for this one", "Ca₂Ge ends, before relaxing and in one cell of its face, in Ca₂, Ca₂Ge₂ at 1.1 Å, Ca₂Ge₂ at 2.5 Å", "Cu₂SnTe₃ ends, before relaxing and in one cell of its face, in CuTe, SnTe at 2.3 Å"], "other_endings": [], "bonding": "shortest distance across 2.39 Å (Cu–Ge, the film's atom first); contacts within 1.17 times their covalent radii and 0.7 Å of both atoms' shortest: Cu–Ge 2.6 per nm² at 2.39–2.44 Å, Te–Ge 2.6 per nm² at 2.68–2.69 Å, Cu–Ca 7.7 per nm² at 2.94–3.34 Å, Te–Ca 16.7 per nm² at 3.02–3.41 Å, Sn–Ca 1.3 per nm² at 3.59 Å", "structure": {"cell_A": [[7.615, 0.0, 0.0], [0.0, 10.21, 0.0], [0.0, 0.0, 50.4]], "symbols": "Ca Ca Ca Ca Ge Ge Ge Ge Ca Ca Ca Ca Ca Ca Ca Ca Ge Ge Ge Ge Ca Ca Ca Ca Ca Ca Ca Ca Ge Ge Ge Ge Ca Ca Ca Ca Ca Ca Ca Ca Ge Ge Ge Ge Ca Ca Ca Ca Ca Ca Ca Ca Ge Ge Ge Ge Ca Ca Ca Ca Ca Ca Ca Ca Ge Ge Ge Ge Ca Ca Ca Ca Te Cu Sn Te Cu Te Te Cu Sn Te Cu Te Te Cu Sn Te Cu Te Te Cu Sn Te Cu Te Te Cu Sn Te Cu Te Te Cu Sn Te Cu Te", "substrate_atoms": 72, "positions_from_the_learned_potential_A": [[3.22, 3.78, 6.87], [0.57, 8.89, 6.87], [5.12, 6.64, 7.57], [6.3, 1.54, 7.57], [1.7, 1.37, 7.82], [2.11, 6.48, 7.82], [5.5, 4.05, 8.95], [5.92, 9.15, 8.95], [2.98, 9.11, 8.99], [0.83, 4.01, 9.0], [3.78, 2.02, 10.22], [0.03, 7.13, 10.23], [3.63, 5.88, 10.7], [0.18, 0.77, 10.7], [4.98, 8.99, 11.85], [6.44, 3.89, 11.85], [1.88, 3.68, 11.96], [1.93, 8.78, 11.96], [5.74, 6.45, 13.21], [5.68, 1.34, 13.21], [2.63, 1.13, 13.32], [1.17, 6.24, 13.32], [3.95, 4.22, 14.4], [7.47, 9.32, 14.4], [3.67, 8.19, 15.01], [0.14, 3.08, 15.01], [4.98, 1.06, 16.1], [6.44, 6.17, 16.1], [1.88, 5.95, 16.21], [1.93, 0.85, 16.21], [5.74, 8.73, 17.46], [5.68, 3.62, 17.46], [2.63, 3.41, 17.57], [1.17, 8.52, 17.57], [3.95, 6.5, 18.66], [7.47, 1.39, 18.66], [3.67, 0.25, 19.26], [0.14, 5.36, 19.26], [4.98, 3.34, 20.35], [6.44, 8.44, 20.35], [1.88, 8.23, 20.46], [1.93, 3.13, 20.46], [5.74, 0.8, 21.71], [5.68, 5.9, 21.71], [2.63, 5.69, 21.82], [1.17, 0.58, 21.82], [3.95, 8.77, 22.91], [7.47, 3.67, 22.91], [3.67, 2.53, 23.52], [0.14, 7.64, 23.52], [4.98, 5.62, 24.6], [6.44, 0.51, 24.6], [1.88, 0.3, 24.71], [1.93, 5.41, 24.71], [5.74, 3.07, 25.96], [5.68, 8.18, 25.96], [2.67, 7.99, 25.98], [1.16, 2.87, 26.04], [3.98, 0.79, 27.25], [7.53, 5.98, 27.22], [3.77, 4.89, 27.69], [0.02, 9.81, 27.68], [4.83, 7.93, 29.03], [6.67, 2.75, 28.97], [2.08, 2.75, 28.79], [1.85, 7.79, 28.67], [6.03, 5.31, 30.07], [5.46, 0.36, 30.13], [2.38, 10.16, 30.35], [1.48, 5.76, 30.69], [4.32, 3.09, 31.45], [6.88, 8.49, 32.03], [3.6, 3.44, 43.53], [5.75, 2.4, 42.77], [2.46, 2.82, 41.12], [2.2, 0.01, 41.04], [1.03, 9.5, 38.87], [3.72, 3.57, 38.75], [2.42, 0.26, 37.01], [2.19, 2.77, 36.86], [6.44, 2.9, 34.29], [3.59, 3.34, 34.74], [2.67, 1.48, 33.31], [1.28, 2.65, 31.37], [6.14, 0.04, 43.53], [0.68, 9.2, 42.77], [4.99, 9.63, 41.12], [4.73, 6.82, 41.04], [3.57, 6.1, 38.87], [6.26, 0.17, 38.75], [4.92, 6.96, 36.88], [4.76, 9.48, 36.86], [0.61, 8.72, 35.68], [5.9, 0.02, 34.63], [4.58, 0.09, 32.33], [2.22, 9.22, 33.22], [1.07, 6.84, 43.53], [3.21, 5.8, 42.77], [7.53, 6.22, 41.12], [7.27, 3.42, 41.04], [6.11, 2.7, 38.87], [1.18, 6.97, 38.75], [7.44, 3.66, 36.84], [7.38, 6.26, 36.6], [3.24, 6.29, 34.55], [0.25, 6.02, 33.67], [6.97, 4.21, 32.07], [4.32, 6.46, 31.78]], "relaxed_positions_A": [[3.22, 3.78, 6.87], [0.57, 8.89, 6.87], [5.12, 6.64, 7.57], [6.3, 1.54, 7.57], [1.7, 1.37, 7.82], [2.11, 6.48, 7.82], [5.5, 4.05, 8.95], [5.92, 9.15, 8.95], [2.98, 9.11, 8.99], [0.83, 4.01, 9.0], [3.78, 2.02, 10.22], [0.03, 7.13, 10.23], [3.63, 5.88, 10.7], [0.18, 0.77, 10.7], [4.98, 8.99, 11.85], [6.44, 3.89, 11.85], [1.88, 3.68, 11.96], [1.93, 8.78, 11.96], [5.74, 6.45, 13.21], [5.68, 1.34, 13.21], [2.63, 1.13, 13.32], [1.17, 6.24, 13.32], [3.95, 4.22, 14.4], [7.47, 9.32, 14.4], [3.67, 8.19, 15.01], [0.14, 3.08, 15.01], [4.98, 1.06, 16.1], [6.44, 6.17, 16.1], [1.88, 5.95, 16.21], [1.93, 0.85, 16.21], [5.74, 8.73, 17.46], [5.68, 3.62, 17.46], [2.63, 3.41, 17.57], [1.17, 8.52, 17.57], [3.95, 6.5, 18.66], [7.47, 1.39, 18.66], [3.67, 0.25, 19.26], [0.14, 5.36, 19.26], [4.98, 3.34, 20.35], [6.44, 8.44, 20.35], [1.88, 8.23, 20.46], [1.93, 3.13, 20.46], [5.74, 0.8, 21.71], [5.68, 5.9, 21.71], [2.63, 5.69, 21.82], [1.17, 0.58, 21.82], [3.95, 8.77, 22.91], [7.47, 3.67, 22.91], [3.67, 2.53, 23.52], [0.14, 7.64, 23.52], [4.98, 5.62, 24.6], [6.44, 0.51, 24.6], [1.88, 0.3, 24.71], [1.93, 5.41, 24.71], [5.74, 3.07, 25.96], [5.68, 8.18, 25.96], [2.66, 7.99, 25.98], [1.15, 2.86, 26.03], [3.97, 0.79, 27.24], [7.55, 5.98, 27.2], [3.75, 4.89, 27.68], [0.04, 9.8, 27.67], [4.84, 7.9, 29.03], [6.67, 2.73, 28.97], [2.05, 2.74, 28.8], [1.85, 7.78, 28.7], [6.01, 5.28, 30.09], [5.43, 0.34, 30.12], [2.39, 10.17, 30.33], [1.49, 5.75, 30.72], [4.3, 3.09, 31.42], [6.92, 8.55, 31.98], [3.64, 3.48, 43.56], [5.78, 2.44, 42.79], [2.49, 2.86, 41.15], [2.23, 0.06, 41.07], [1.06, 9.55, 38.89], [3.75, 3.61, 38.78], [2.44, 0.26, 37.02], [2.21, 2.79, 36.91], [6.44, 2.86, 34.29], [3.6, 3.31, 34.75], [2.65, 1.49, 33.29], [1.26, 2.65, 31.36], [6.17, 0.08, 43.56], [0.71, 9.25, 42.79], [5.03, 9.67, 41.15], [4.77, 6.86, 41.07], [3.6, 6.14, 38.89], [6.29, 0.21, 38.78], [4.97, 6.95, 36.88], [4.78, 9.49, 36.91], [0.62, 8.74, 35.66], [5.89, -0.0, 34.64], [4.58, 0.1, 32.33], [2.24, 9.23, 33.2], [1.1, 6.88, 43.56], [3.24, 5.84, 42.79], [7.56, 6.27, 41.15], [7.3, 3.46, 41.07], [6.14, 2.74, 38.89], [1.21, 7.02, 38.78], [7.45, 3.66, 36.86], [7.46, 6.25, 36.6], [3.21, 6.25, 34.59], [0.18, 6.04, 33.66], [6.94, 4.19, 32.07], [4.31, 6.47, 31.79]], "largest_force_eV_per_A": 0.014}, "notes_on_the_results": {"warnings": ["The Fermi level has reached r²SCAN's own valence band, whose carriers hold it back, so the barriers are less sure. The edges are read just behind the relaxed atoms.", "Cu₂SnTe₃ has few states at its Fermi level, which its faces, strain or doping can therefore move, and it's calculated without spin–orbit coupling.", "The joined cell has rearranged, moving an atom of Cu in Cu₂SnTe₃ by 2.0 Å, and another search could end elsewhere.", "The crystals have begun to react or mix, and the values include that. These atoms have lost at least half of their shortest bonds to their own crystal, and are bonded to the other: 1 Te of Cu₂SnTe₃ (from Cu to Ge)."]}, "run_times": ["structure search with the learned potential PET-MAD and D3 (108 atoms): 127 s on 16 vCPUs (Intel Xeon).", "r²SCAN+rVV10 potentials and edges of a bulk crystal in our DFT code (12 atoms): 6 s on 16 vCPUs (AMD EPYC).", "HSE06 band edges of a bulk crystal in our DFT code (12 atoms): 10 s on 16 vCPUs (AMD EPYC).", "r²SCAN+rVV10 relaxation of a slab in our DFT code, 3 runs (36 to 108 atoms): 48 to 393 s each on 16 vCPUs (AMD EPYC, Intel Xeon).", "r²SCAN+rVV10 single point of a slab in our DFT code, 2 runs (72 to 108 atoms): 239 to 736 s each on 60 vCPUs (AMD EPYC, Intel Xeon).", "r²SCAN+rVV10 single point of a slab in our DFT code (36 atoms): 364 s on 16 vCPUs (AMD EPYC)."]}